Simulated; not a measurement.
{"formula": "Sc6Mg5Ge", "space_group": "Cmmm", "property": "orbital make-up of the electronic states", "method": {"name": "r²SCAN, with Löwdin's projections of the states", "program": "our DFT code", "known_error": "In our tests on 61 crystals, our DFT code and VASP agreed within 0.05 eV on a centre and 1 point on a share nine times in ten, but another choice of orbitals often changes a share by 10 to 60% of itself, and typically moves a centre by 0.1 eV, or by 0.3 for an early metal's d and 0.7 for a metal's p."}, "notes": ["Our DFT code projects the states on free atoms' orbitals, made orthogonal by Löwdin's method, and our own script averages over energy, so counts and shares are approximate.", "A shell's centre is the mean energy of the middle 80% of its filled states, over all its element's atoms, and its marks are the means around their 10% and 90% points. Its count includes its share of the bonds, so a formally empty shell has one too.", "Energies are from the Fermi level, and states are counted down to −17 eV. A shell may have gaps between its marks, so its centre is a mean and needn't be a level. Weight in a distant band can pull a mark far out, and the centre too.", "Densities of states are of both spins, and are converged to about 5%, except beside narrow peaks and in dips. Those at the Fermi level are averaged over about 0.1 eV, so beside a steep edge they take in its tail.", "The rest of the states lies in shells that aren't named, such as most elements' outer s, or in no orbital, as between the atoms. Most metals' empty p shells aren't projected on, so their neighbours' counts and shares take in part of that weight.", "The d shell of Sc is wide enough to take in part of the neighbours' states, so its weight in the filled states and at the Fermi level can be too high."], "caution": "The crystal's structure or ground state is in some doubt; see the notes after the results.", "values": {"filled_shells": {"Sc 3d": {"electrons_per_atom": 2.1, "centre_eV": -1.1, "lower_mark_eV": -3.0, "upper_mark_eV": -0.2}, "Ge 4s": {"electrons_per_atom": 1.5, "centre_eV": -8.78, "lower_mark_eV": -9.1, "upper_mark_eV": -6.0}, "Ge 4p": {"electrons_per_atom": 3.6, "centre_eV": -2.7, "lower_mark_eV": -4.3, "upper_mark_eV": -1.2}}, "states_at_the_fermi_level_per_eV_per_atom": 0.79, "mean_states_per_eV_per_atom_in_ranges_from_the_fermi_level": {"−1.5 to 0 eV": 0.75, "−0.3 to 0 eV": 0.93, "0 to 0.3 eV": 0.73, "0 to 1.5 eV": 1.0}, "shares_at_the_fermi_level_percent": {"Sc 3d": 78, "Ge 4p": 2, "the rest": 21}, "states_at_the_fermi_level_per_eV_per_atom_of_its_element": {"Sc 3d": 1.23, "Ge 4s": 0.006, "Ge 4p": 0.15}}, "structure": {"cell": {"a": 5.027, "b": 15.135, "c": 6.979}, "sites": [["Sc", "4k", 0, 0, 0.2635], ["Sc", "8n", 0, 0.3422, 0.258], ["Mg", "2b", 0.5, 0, 0], ["Mg", "4i", 0, 0.1693, 0], ["Mg", "4j", 0, 0.1767, 0.5], ["Ge", "2c", 0.5, 0, 0.5]], "relaxed_in": "r²SCAN", "starting_structure": "a guess, made by putting other elements into a known structure and scaling its cell"}, "ground_state": {"method": "r²SCAN", "program": "our DFT code", "energy_above_hull_meV_per_atom": 62, "magnetic_order": "antiferromagnetic", "kind_of_order_is_decided_in_this_method": false}, "notes_on_the_results": {"notes": ["Within 1.5 eV of the Fermi level the density of states, per eV and atom and averaged over about 0.1 eV, is highest (1.55) at +1.30 eV. Within 1.5 eV of the Fermi level it is lowest (0.53) at the lower end of that range.", "The remaining notes are on the crystal's structure and ground state.", "The magnetic order is undecided, since the lowest states are too close to rank with confidence. Only some starts reach its moments, and DFT often gives such a metal moments that the real one lacks, so this one's may not be real.", "In its magnetic order, a distortion strains the crystal by up to 0.6%, which is averaged out in the structure that is given."]}, "run_times": {"this_property": ["Our DFT code, r²SCAN single point with density of states (24 atoms, 5×5×5 k-mesh, 9×9×9 k-mesh for the density of states, spin-polarised): 9.6 min on 16 vCPUs (AMD EPYC)."]}}